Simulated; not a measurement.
{"property": "energy of slip along a plane", "host": "C", "host_structure": "diamond-cubic", "slip": "slip by 1/2[1 -1 0] on (1 1 1), in the shuffle set", "condition": "2×10²⁰ free holes per cm³", "series": ["The slip by 1/2[1 -1 0] on (1 1 1), in the shuffle set in diamond-cubic C, by free carriers"], "definition": "It's the generalised stacking-fault energy: the excess over the perfect crystal, for each unit of area, as the crystal above a plane slips on that below. Its highest value is the unstable fault energy, and isn't a dislocation's Peierls barrier. On the straight path the atoms and the cell relax only along the normal. Its second half mirrors its first. On the free path they also relax sideways, at right angles to the vector. No atom relaxes along the vector, and the plane keeps its smallest cell, so a lower route may exist. The carriers have a uniform background of opposite charge in place of dopants, in the neutral crystal's lattice. The smearing weakens their binding, and a deep level can draw only on the carriers of this short cell.", "method": "r²SCAN, with plane waves and PAW, in a leaning periodic cell of 22 atoms with no vacuum, and one slip plane in its 23 Å. The learned potential PET-MAD mapped 99 shifts, up to 0.9 Å to either side of the straight path, in the unstrained neutral crystal. Its lowest route gave the free path's starts. The plane waves faded out smoothly about a cutoff of 390 eV, with Gaussian smearing of 0.1 eV, and energies are taken to zero width. It was relaxed on 15×15×1 k-points, and its energy is on 32×32×2. The DFT code's search for lower electronic states ran on each final structure, and included magnetic ones. HSE06, PBEsol and LDA repeated the highest points as single points on r²SCAN's structures, at 390, 390 and 390 eV. The structures were scaled by 0.998 for PBEsol and 0.992 for LDA, which brings the pure host to that functional's own volume. HSE06 took the coarser mesh, and its energies add r²SCAN's change from that to the finer one. There is no spin–orbit coupling, and no vibration or temperature. Neighbours are listed out to 1.88 Å, or to 1.22 times the nearest one's distance if that is more.", "known_errors": "The energy of slip hasn't been checked against measurements. Cells half as long again moved six curves' tops by 0.3% on average. A search on a wider grid, with about four times the points, found no lower unbroken path for any of 20 curves drawn at random. The effect of strain or of carriers hasn't been checked against measurements.", "geometry_r2SCAN": {"vector_in_the_printed_cells_ang": [1.259, -2.18, 0.0], "its_length_ang": 2.517, "gap_between_the_atomic_planes_ang": 1.541}, "straight_path": {"highest_energy_mJ_per_m2": {"r2SCAN": 9080, "HSE06": 10009, "PBEsol": 9655, "LDA": 9986}, "agreement": "The methods agree on the sign. They span 929, or 10% of their mean size.", "its_share_of_the_vector": 0.5, "steepest_slope_r2SCAN_GPa": 134.12, "curve_r2SCAN": {"share_of_the_vector": [0.1, 0.2, 0.3, 0.4, 0.5], "energy_mJ_per_m2": [798, 3110, 6383, 8808, 9080], "restoring_stress_GPa": [63.02, 117.76, 130.37, 31.95, 0.0], "expansion_along_the_normal_ang": [0.01, 0.04, 0.16, 0.55, 0.79], "largest_moment_muB": [0.0, 0.0, 0.0, 0.36, 0.49], "shortest_distance_across_the_plane_ang": ["C–C 1.57", "C–C 1.65", "C–C 1.87", "C–C 2.41", "C–C 2.75"]}, "at_the_highest_point_r2SCAN": {"on_the_coarser_mesh_mJ_per_m2": 9080, "nearest_inequivalent_atoms": [{"element": "C", "height_ang": -5.28, "neighbours_ang": "3 C at 1.541, 1 C at 1.550", "bader_charge_e": 0.0, "moment_muB": -0.01}, {"element": "C", "height_ang": -3.73, "neighbours_ang": "3 C at 1.537, 1 C at 1.550", "bader_charge_e": 0.01, "moment_muB": -0.02}, {"element": "C", "height_ang": -3.23, "neighbours_ang": "3 C at 1.537, 1 C at 1.616", "bader_charge_e": -0.02, "moment_muB": -0.09}, {"element": "C", "height_ang": -1.61, "neighbours_ang": "3 C at 1.504, 1 C at 1.616", "bader_charge_e": 0.05, "moment_muB": -0.07}, {"element": "C", "height_ang": -1.22, "neighbours_ang": "3 C at 1.504", "bader_charge_e": -0.04, "moment_muB": -0.49}], "cell_ang": [[2.517, 0.0, 0.0], [1.259, 2.18, 0.0], [0.629, 0.363, 23.394]], "atoms_ang": ["C 3.776 2.180 0.342", "C 1.259 0.727 0.855", "C 1.259 0.727 2.397", "C 2.517 1.453 2.910", "C 2.517 1.453 4.453", "C 3.776 2.180 4.964", "C 3.776 2.180 6.514", "C 1.259 0.727 7.013", "C 1.259 0.727 8.629", "C 2.517 1.453 9.016", "C 0.629 0.363 11.465", "C 1.888 1.090 11.852", "C 1.888 1.090 13.468", "C 3.146 1.817 13.967", "C 3.146 1.817 15.517", "C 0.629 0.363 16.028", "C 0.629 0.363 17.571", "C 1.888 1.090 18.084", "C 1.888 1.090 19.626", "C 3.146 1.817 20.139", "C 3.146 1.817 21.681", "C 0.629 0.363 22.194"]}}, "free_path": {"highest_energy_mJ_per_m2": {"r2SCAN": 8816, "HSE06": 9711, "PBEsol": 8880, "LDA": 9162}, "agreement": "The methods agree on the sign. They span 895, or 10% of their mean size.", "its_share_of_the_vector": 0.5, "curve_r2SCAN": {"share_of_the_vector": [0.1, 0.2, 0.3, 0.4, 0.5, 0.6, 0.7, 0.8, 0.9], "energy_mJ_per_m2": [796, 3092, 6324, 8584, 8816, 8584, 6324, 3092, 797], "restoring_stress_GPa": [62.8, 116.61, 128.07, 27.83, 0.0, -27.83, -128.07, -116.61, -62.8], "expansion_along_the_normal_ang": [0.01, 0.04, 0.15, 0.48, 0.62, 0.48, 0.15, 0.04, 0.01], "move_to_the_side_ang": [-0.01, -0.05, -0.11, -0.32, -0.53, -0.32, -0.11, -0.05, -0.01], "largest_moment_muB": [0.0, 0.0, 0.0, 0.32, 0.42, 0.32, 0.0, 0.0, 0.0], "shortest_distance_across_the_plane_ang": ["C–C 1.57", "C–C 1.65", "C–C 1.86", "C–C 2.36", "C–C 2.65", "C–C 2.36", "C–C 1.86", "C–C 1.65", "C–C 1.57"]}, "at_the_highest_point_r2SCAN": {"on_the_coarser_mesh_mJ_per_m2": 8816, "nearest_inequivalent_atoms": [{"element": "C", "height_ang": -5.19, "neighbours_ang": "3 C at 1.541, 1 C at 1.549", "bader_charge_e": 0.0, "moment_muB": -0.01}, {"element": "C", "height_ang": -3.65, "neighbours_ang": "3 C at 1.537, 1 C at 1.549", "bader_charge_e": 0.0, "moment_muB": -0.02}, {"element": "C", "height_ang": -3.15, "neighbours_ang": "3 C at 1.537, 1 C at 1.608", "bader_charge_e": -0.02, "moment_muB": -0.07}, {"element": "C", "height_ang": -1.54, "neighbours_ang": "3 C at 1.507, 1 C at 1.608", "bader_charge_e": 0.05, "moment_muB": -0.06}, {"element": "C", "height_ang": -1.14, "neighbours_ang": "3 C at 1.507", "bader_charge_e": -0.04, "moment_muB": -0.42}], "cell_ang": [[2.517, 0.0, 0.0], [1.259, 2.18, 0.0], [0.174, 0.101, 23.232]], "atoms_ang": ["C 3.941 2.275 0.432", "C 1.424 0.822 0.945", "C 1.423 0.822 2.487", "C 2.682 1.548 3.000", "C 2.682 1.548 4.543", "C 3.941 2.275 5.054", "C 3.941 2.275 6.603", "C 1.423 0.822 7.104", "C 1.419 0.819 8.712", "C 2.675 1.544 9.109", "C 0.346 0.200 11.389", "C 1.603 0.925 11.786", "C 1.598 0.922 13.394", "C 2.856 1.649 13.895", "C 2.856 1.649 15.444", "C 0.339 0.196 15.956", "C 0.339 0.196 17.498", "C 1.598 0.922 18.011", "C 1.597 0.922 19.553", "C 2.856 1.649 20.067", "C 2.856 1.649 21.608", "C 0.339 0.196 22.122"]}}, "perfect_crystal_r2SCAN": {"space_group": "Fd-3m (227)", "unstrained_cell_to_which_the_indices_refer": {"a_ang": 3.56, "b_ang": 3.56, "c_ang": 3.56, "alpha": 90.0, "beta": 90.0, "gamma": 90.0}, "bulk_modulus_at_fixed_shape_and_sites_GPa": 452, "unstrained_gap_eV": 4.36, "atoms": [{"element": "C", "neighbours_ang": "4 C at 1.541", "bader_charge_e": 0.0}]}, "run_times": ["r²SCAN relaxation of the perfect crystal, in the DFT code (2 atoms): 6 s on 8 vCPUs (AMD EPYC).", "a search of paths of slip on the learned potential PET-MAD (12 atoms): 23 s on 16 vCPUs (AMD EPYC).", "r²SCAN single points of the perfect crystal, in the DFT code (22 atoms): 122 s on 8 vCPUs (Intel Xeon).", "r²SCAN relaxations and single points along a slip, in the DFT code, 3 runs (22 atoms): 960 to 4,675 s each on 16 vCPUs (Intel Xeon 6975P-C).", "HSE06 single points on r²SCAN's structures, in the DFT code (22 atoms): 301 s on 16 vCPUs (AMD EPYC 9755).", "PBEsol search for the perfect crystal's volume, in the DFT code (2 atoms): 3 s on 8 vCPUs (AMD EPYC).", "PBEsol single points on r²SCAN's structures, in the DFT code (22 atoms): 76 s on 16 vCPUs (AMD EPYC).", "LDA search for the perfect crystal's volume, in the DFT code (2 atoms): 3 s on 8 vCPUs (AMD EPYC).", "LDA single points on r²SCAN's structures, in the DFT code (22 atoms): 81 s on 16 vCPUs (AMD EPYC)."]}